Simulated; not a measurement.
{"title": "Ordered monolayers of R–PO(OH)₂ (R = 1H,1H,2H,2H-perfluorohexyl) on bare Cu₂O(111)", "method": "Plane-wave PAW DFT in VASP 6.6.1, at 0 K with no vibrations. rev-vdW-DF2 relaxed the structures, and r²SCAN+rVV10, optB88-vdW and BEEF-vdW are single points on those. The three vdW-DFs use VASP's recommended PAW datasets at 500 eV, and r²SCAN+rVV10 harder ones at 600 eV. The single points have real-space projectors, a dipole correction and on a metal a finer mesh of k-points than the relaxations. Smearing is Gaussian, of 0.15 eV on a metal and otherwise 0.03, and energies are extrapolated to none. At each density, rigid molecules with extended chains were packed from random starts, the learned potential PET-MAD-S with D3 relaxed and varied the best of those, and DFT relaxed the lowest few. The free molecule is the lowest of up to four conformers, with its chain extended. A second search on the potential began from the lowest arrangements of the heads and their protons that it had found with ethyl tails.", "known_errors": "This kind of calculation missed our marks against measured monolayers, each of which was compared at its measured density, or else at the one with the lowest energy per molecule. For 33 layers the change of work function was off by 0.5 to 0.6 eV (69 to 87%, by the functional), mostly too negative, which is about as poor as guessing one value. Only 8 of those were measured from a clean face, and there rev-vdW-DF2 was off by 0.4 eV (56%). The tilts of 22 were off by 23° (109%), mostly too large. The thicknesses of 13 were off by 18%, and the densities of 18 by 19%, both mostly too small. The energies are unchecked. A second, harder search of 55 random layers found a packing over 0.1 eV lower for 3 of them, by up to 0.3 eV (16%). It moved their changes of work function, which depend strongly on the packing, by about 0.14 eV (12%) on average, and by up to 1.6 eV. Finer k-points moved 16 layers' energies by at most 0.02 eV (0.3% on average). The layer is a perfect crystal with at most three molecules in its cell, on a flat face. So small a cell can space the heads unevenly, which overstates a layer's crowding. A real layer has disordered chains, domains and pinholes, and may rebuild the face, as thiolates do on Cu, Ag and Au by binding adatoms. The search started from the stated form of the head, with acidic protons free to move, so another form may be lower. No barrier to forming the layer, or to its falling apart, was calculated. The energies leave out the entropy that a gas loses on binding, and any solvent, so they don't by themselves say which density forms. ", "face": {"name": "bare Cu₂O(111)", "made": "The slab was cut from the bulk crystal, with 4 trilayers, of which the lowest 2 are held. Its back is bare and relaxed. It keeps the lattice constants of r²SCAN+rVV10, and was relaxed again in each layer's own cell.", "reference": "In some cells the clean face takes another form, which in rev-vdW-DF2 lowers its energy by 0.13 eV per nm², and changes its work function by -0.13 eV. The energies and changes of work function all count from that form, whose gain per area and vacuum level are from runs in one such cell.", "caveat": "This is the stoichiometric face, whose singly bonded Cu have sunk sideways, 1.6 Å from their sites, and move easily. A face without them may be more stable, and wasn't tried."}, "molecule": {"formula": "C₆H₆F₉O₃P", "smiles": "OP(=O)(O)CCC(F)(F)C(F)(F)C(F)(F)C(F)(F)F", "R": "1H,1H,2H,2H-perfluorohexyl"}, "equation": "R–PO(OH)₂ → RPO₃H* + H*", "notation": "* marks what is on the face, and a negative energy is downhill from the clean face and the gas. The H* is on one of the face's anions. A tilt is from the face's normal, and the thickness runs from the clean face's highest atom to each molecule's highest, both other than H, and is averaged over the cell's molecules. The change of work function is that of the vacuum level over the face, against that under the slab. It leaves out band bending.", "layers": [{"molecules_per_nm²": 3.23, "area_per_molecule_Å²": 31.0, "molecules_in_the_cell": 1, "k_points": "3×3", "energy_of_the_equation_per_molecule_eV": {"rev-vdW-DF2": -2.6, "r²SCAN+rVV10": -2.88, "optB88-vdW": -3.0, "BEEF-vdW": -2.45}, "energy_per_area_in_rev-vdW-DF2_eV_per_nm²": -8.4, "change_of_work_function_eV": {"rev-vdW-DF2": 0.72, "r²SCAN+rVV10": 0.75, "optB88-vdW": 0.74, "BEEF-vdW": 0.87}, "tilt_of_each_tail_degrees": [43], "thickness_Å": 9.4, "gauche_bonds_within_the_cell's_tails": 0, "each_molecule's_bonds_to_the_face_Å": ["O–Cu 1.86"], "packings_relaxed_with_the_potential": 239, "DFT's_other_packings_above_it_eV_per_molecule": [0.0, 0.37], "notes_on_the_results": {"doubts": ["One of the face's Cu has moved by 1.5 Å under the layer, and the values include that change of the face."]}}, {"molecules_per_nm²": 2.15, "area_per_molecule_Å²": 46.5, "molecules_in_the_cell": 2, "k_points": "2×2", "energy_of_the_equation_per_molecule_eV": {"rev-vdW-DF2": -2.66, "r²SCAN+rVV10": -3.01, "optB88-vdW": -2.98, "BEEF-vdW": -2.28}, "energy_per_area_in_rev-vdW-DF2_eV_per_nm²": -5.7, "change_of_work_function_eV": {"rev-vdW-DF2": 0.02, "r²SCAN+rVV10": 0.05, "optB88-vdW": 0.03, "BEEF-vdW": 0.14}, "tilt_of_each_tail_degrees": [64, 78], "thickness_Å": 6.8, "gauche_bonds_within_the_cell's_tails": 0, "each_molecule's_bonds_to_the_face_Å": ["O–Cu 1.85", "O–Cu 1.85, O–Cu 2.03, O–Cu 2.07"], "packings_relaxed_with_the_potential": 480, "DFT's_other_packings_above_it_eV_per_molecule": [0.04, 0.14], "doubts": ["Some of these results are doubtful; see the notes after them."], "notes_on_the_results": {"doubts": ["A proton has passed between the cell's heads, which hold 0 and 2 acidic H, so the equation gives only their average form.", "Protons have made water of 1 of the face's own O in each cell, which stays in the layer.", "One of the face's O has moved by 3.6 Å under the layer, and the values include that change of the face."]}}, {"molecules_per_nm²": 1.61, "area_per_molecule_Å²": 62.0, "molecules_in_the_cell": 1, "k_points": "2×3", "energy_of_the_equation_per_molecule_eV": {"rev-vdW-DF2": -2.57, "r²SCAN+rVV10": -2.85, "optB88-vdW": -2.93, "BEEF-vdW": -2.25}, "energy_per_area_in_rev-vdW-DF2_eV_per_nm²": -4.1, "change_of_work_function_eV": {"rev-vdW-DF2": -0.79, "r²SCAN+rVV10": -0.8, "optB88-vdW": -0.79, "BEEF-vdW": -0.74}, "tilt_of_each_tail_degrees": [91], "thickness_Å": 5.2, "gauche_bonds_within_the_cell's_tails": 0, "each_molecule's_bonds_to_the_face_Å": ["O–Cu 1.84"], "packings_relaxed_with_the_potential": 236, "DFT's_other_packings_above_it_eV_per_molecule": [0.15, 0.3], "doubts": ["Some of these results are doubtful; see the notes after them."], "notes_on_the_results": {"doubts": ["Protons moved as it relaxed. In each cell the molecules have given none to the face, where by the equation they give 1. The values are of the relaxed structure.", "One of the face's Cu has moved by 2.1 Å under the layer, and the values include that change of the face."]}}], "between_the_densities": {"molecules_per_nm²_with_the_lowest_energy_per_molecule": {"rev-vdW-DF2": 2.15, "r²SCAN+rVV10": 2.15, "optB88-vdW": 3.23, "BEEF-vdW": 3.23}, "one_density_is_within_0.05_eV_of_the_lowest_in_every_method": false, "energy_of_each_added_molecule_eV": {"from 1.61 to 2.15 per nm²": {"rev-vdW-DF2": -2.9, "r²SCAN+rVV10": -3.5, "optB88-vdW": -3.1, "BEEF-vdW": -2.4}, "from 2.15 to 3.23 per nm²": {"rev-vdW-DF2": -2.5, "r²SCAN+rVV10": -2.6, "optB88-vdW": -3.0, "BEEF-vdW": -2.8}}, "note": "An added molecule's energy is a small difference between two layers, which magnifies their errors several times."}, "structure_of_one_layer": {"molecules_per_nm²": 3.23, "cell_Å": [[2.991, -5.181, 0.0], [2.991, 5.181, 0.0], [0.0, 0.0, 36.0]], "atoms_Å": ["O 3.50 1.74 1.00 held", "Cu 0.98 -0.50 2.22 held", "Cu 2.12 2.66 1.72 held", "Cu 1.95 -2.58 1.63 held", "Cu 3.38 0.08 1.69 held", "O 3.50 -1.71 2.11 held", "O 2.84 -4.79 3.47 held", "Cu 3.04 -1.50 3.91 held", "Cu 4.33 1.22 4.16 held", "Cu 1.33 1.23 4.21 held", "Cu 2.77 3.87 4.25 held", "O 2.84 2.11 4.84 held", "O 2.77 -1.35 5.79", "Cu 2.81 2.08 6.67", "Cu 1.28 -0.49 6.55", "Cu 4.26 -0.50 6.55", "Cu 2.78 -3.06 6.56", "O 5.76 0.37 7.26", "O 2.80 2.09 8.51", "Cu 2.85 5.63 9.13", "Cu 4.26 -2.17 8.96", "Cu 4.34 3.01 8.91", "Cu 2.80 0.35 9.10", "O 2.80 -1.37 9.79", "O 5.63 2.84 12.02", "P 5.55 1.32 12.13", "O 6.08 0.47 10.97", "O 3.99 0.96 12.36", "C 6.45 0.82 13.62", "C 6.14 -0.60 14.09", "C 6.95 -0.93 15.33", "F 8.29 -1.06 15.01", "F 6.86 0.10 16.25", "C 6.49 -2.24 16.05", "F 5.15 -2.15 16.28", "F 6.70 -3.28 15.17", "C 7.20 -2.59 17.39", "F 8.54 -2.73 17.16", "F 7.01 -1.57 18.29", "C 6.70 -3.90 18.09", "F 7.46 -4.11 19.19", "F 5.41 -3.78 18.48", "F 6.82 -4.97 17.27", "H 3.78 0.01 12.27", "H 7.52 0.95 13.38", "H 6.20 1.56 14.40", "H 5.07 -0.70 14.34", "H 6.39 -1.35 13.32", "H 2.71 -1.72 10.82"]}, "run_times": ["rev-vdW-DF2 relaxation of a molecule in VASP, with the learned potential PET-MAD-S choosing the steps, 4 runs (25 atoms): 534 to 1,368 s each on 32 vCPUs (AMD EPYC, Intel Xeon).", "single points of a molecule in VASP, in rev-vdW-DF2, optB88-vdW, BEEF-vdW (25 atoms): 725 s on 32 vCPUs (AMD EPYC).", "single points of a molecule in VASP, in r²SCAN+rVV10 (25 atoms): 370 s on 32 vCPUs (AMD EPYC).", "search over packings with the learned potential PET-MAD-S and D3, 22 runs (37 to 73 atoms): 210 to 663 s each on 16 vCPUs (AMD EPYC, Intel Xeon).", "rev-vdW-DF2 relaxation in VASP, with the learned potential PET-MAD-S choosing the steps, 7 runs (24 to 49 atoms): 637 to 4,913 s each on 16 vCPUs (AMD EPYC, Intel Xeon).", "single points in VASP, in rev-vdW-DF2, optB88-vdW, BEEF-vdW, 3 runs (24 to 49 atoms): 670 to 1,178 s each on 16 vCPUs (AMD EPYC, Intel Xeon).", "single points in VASP, in r²SCAN+rVV10, 6 runs (24 to 122 atoms): 270 to 2,411 s each on 32 vCPUs (AMD EPYC).", "single points in VASP, in rev-vdW-DF2, with spin (49 atoms): 537 s on 16 vCPUs (Intel Xeon).", "search over packings with the learned potential PET-MAD-S and D3, 11 runs (98 to 122 atoms): 749 to 1,708 s each on 32 vCPUs (AMD EPYC, Intel Xeon).", "rev-vdW-DF2 relaxation in VASP, with the learned potential PET-MAD-S choosing the steps, 9 runs (72 to 122 atoms): 840 to 9,326 s each on 32 vCPUs (AMD EPYC, Intel Xeon).", "single points in VASP, in rev-vdW-DF2, optB88-vdW, BEEF-vdW, 3 runs (72 to 122 atoms): 1,004 to 3,309 s each on 32 vCPUs (AMD EPYC).", "single points in VASP, in rev-vdW-DF2, with spin, 2 runs (73 to 122 atoms): 611 to 3,552 s each on 32 vCPUs (AMD EPYC)."]}